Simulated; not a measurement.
{"formula": "GeB3", "space_group": "Imma", "property": "Bader charges", "method": {"name": "r²SCAN, with Bader's analysis of the density", "program": "our DFT code", "known_error": "In our tests on over 100 crystals, our DFT code's and VASP's mean charges of an element differed by 0.01 e in the median, and by about 0.3 e at most, in perchlorates, where our DFT code's match a calculation with all the electrons."}, "notes": ["Sites are numbered by element in the order of the structure's list, and are given only where an element's atoms differ by 0.05 e or more.", "A Bader charge is not an oxidation state: in a salt it's usually smaller, and in an alloy it also counts how the atoms share the space.", "Our own script averages the atoms' charges, and gives any maximum of the density on a bond between two like atoms of a non-metal or metalloid to those atoms.", "The remaining notes are on the crystal's structure and ground state.", "The gap in r²SCAN is typically 20 to 30% too narrow, by our tests."], "structure": {"cell": {"a": 8.471, "b": 12.801, "c": 6.273}, "sites": [["Ge", "8h", 0, 0.1521, 0.0037], ["Ge", "8i", 0.2262, 0.25, 0.5595], ["B", "8h", 0, 0.0673, 0.7254], ["B", "8h", 0, 0.072, 0.2803], ["B", "16j", 0.1086, 0.1099, 0.5031], ["B", "16j", 0.1749, 0.0015, 0.3449]], "relaxed_in": "r²SCAN", "starting_structure": "a guess, made by putting other elements into another crystal's structure, and relaxing or resizing it with learned potentials"}, "values": {"mean_charges_e": {"Ge": 0.18, "B": -0.06}, "charges_of_unlike_sites_e": {"Ge1": 0.27, "Ge2": 0.08, "B1": -0.19, "B2": -0.18, "B3": -0.14, "B4": 0.15}, "mean_basin_volumes_Å3": {"Ge": 18.1, "B": 8.2}}, "ground_state": {"method": "r²SCAN", "program": "our DFT code", "energy_above_hull_meV_per_atom": 0, "magnetic_order": "none"}, "run_times": {"this_property": ["Our DFT code, r²SCAN single point with Bader charges (32 atoms, 135 k-points): 24 s on 16 vCPUs (AMD EPYC)."]}}